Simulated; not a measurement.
{"formula": "Au2PoS", "space_group": "Cm", "property": "Bader charges", "method": {"name": "r²SCAN+rVV10, with Bader's analysis of the density", "program": "our DFT code", "known_error": "In our tests on over 100 crystals, our DFT code's and VASP's mean charges of an element differed by 0.01 e in the median, and by about 0.3 e at most, in perchlorates, where our DFT code's match a calculation with all the electrons."}, "notes": ["Sites are numbered by element in the order of the structure's list, and are given only where an element's atoms differ by 0.05 e or more.", "A Bader charge is not an oxidation state: in a salt it's usually smaller, and in an alloy it also counts how the atoms share the space.", "Our own script averages the atoms' charges, and gives any maximum of the density on a bond between two like atoms of a non-metal or metalloid to those atoms.", "Electrons between the atoms, as in an electride, count as an atom's unless the density has a maximum there.", "The values leave out spin–orbit coupling.", "The remaining notes are on the crystal's structure and ground state.", "Nearly all the compounds of Po from which the hull is built are copies of like elements' compounds, so a missing competing phase is likelier than usual."], "structure": {"cell": {"a": 8.212, "b": 3.832, "c": 6.528, "beta": 107.92}, "sites": [["Au", "2a", 0, 0, 0], ["Au", "2a", 0.5049, 0, 0.5474], ["Po", "2a", 0.6887, 0, 0.2702], ["S", "2a", 0.3486, 0, 0.7926]], "relaxed_in": "r²SCAN+rVV10", "starting_structure": "a guess, made by putting other elements into another crystal's structure, with its cell estimated from like compounds, by learned potentials and a fit to DFT's volumes"}, "values": {"mean_charges_e": {"Au": -0.05, "Po": 0.52, "S": -0.42}, "charges_of_unlike_sites_e": {"Au1": -0.02, "Au2": -0.08}, "mean_basin_volumes_Å3": {"Au": 24.3, "Po": 27.8, "S": 21.3}}, "ground_state": {"method": "r²SCAN+rVV10", "program": "our DFT code", "energy_above_hull_meV_per_atom": 46, "magnetic_order": "none"}, "run_times": {"this_property": ["Our DFT code, r²SCAN+rVV10 single point with Bader charges (4 atoms, 2,304 k-points): 45 s on 16 vCPUs (Intel Xeon)."]}}